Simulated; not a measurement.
{"formula": "SrMnN2", "space_group": "Cmce", "property": "orbital make-up of the electronic states", "method": {"name": "r²SCAN, with Löwdin's projections of the states", "program": "our DFT code", "known_error": "In our tests on 61 crystals, our DFT code and VASP agreed within 0.05 eV on a centre and 1 point on a share nine times in ten, but another choice of orbitals often changes a share by 10 to 60% of itself, and typically moves a centre by 0.1 eV, or by 0.3 for an early metal's d and 0.7 for a metal's p."}, "notes": ["Our DFT code projects the states on free atoms' orbitals, made orthogonal by Löwdin's method, and our own script averages over energy, so counts and shares are approximate.", "A shell's centre is the mean energy of the middle 80% of its filled states, over all its element's atoms, and its marks are the means around their 10% and 90% points. Its count includes its share of the bonds, so a formally empty shell has one too.", "What a shell has below the lowest energy that is counted, as in the 2s bands of N, O and F, is left out, so its count can be short.", "Energies are from the valence-band top, and states are counted down to −12 eV. A shell may have gaps between its marks, so its centre is a mean and needn't be a level. Weight in a distant band can pull a mark far out, and the centre too.", "The shares of the highest filled and the lowest empty state are means over any states that are degenerate with them. Those within 0.3 eV can differ, since a flatter band nearby can outweigh that state.", "The rest of the states lies in shells that aren't named, such as most elements' outer s, or in no orbital, as between the atoms. Most metals' empty p shells aren't projected on, so their neighbours' counts and shares take in part of that weight.", "The empty d shell of Sr is projected on for the shares, and not for the counts.", "The d shell of Sr is wide enough to take in part of the neighbours' states, so its weight in the filled states can be too high.", "The remaining notes are on the crystal's structure and ground state.", "r²SCAN can choose the wrong magnetic order, or give one to a crystal that really has none."], "caution": "The crystal's structure or ground state is in some doubt; see the notes after the results.", "values": {"filled_shells": {"Mn 3d": {"electrons_per_atom": 5.2, "centre_eV": -3.72, "lower_mark_eV": -5.8, "upper_mark_eV": -0.8}, "N 2p": {"electrons_per_atom": 4.3, "centre_eV": -4.1, "lower_mark_eV": -5.7, "upper_mark_eV": -1.6}}, "shares_within_0.3_eV_of_the_valence_band_top_percent": {"Mn 3d": 55, "N 2p": 32, "Sr 4d": 8, "the rest": 6}, "shares_within_0.3_eV_of_the_conduction_band_bottom_percent": {"Mn 3d": 50, "N 2p": 32, "Sr 4d": 11, "the rest": 7}, "shares_of_the_highest_filled_state_percent": {"Mn 3d": 53, "N 2p": 35, "Sr 4d": 7, "the rest": 5}, "shares_of_the_lowest_empty_state_percent": {"Mn 3d": 50, "N 2p": 31, "Sr 4d": 13, "the rest": 6}}, "structure": {"cell": {"a": 5.468, "b": 11.468, "c": 7.307}, "sites": [["Sr", "8f", 0, 0.1702, 0.0738], ["Mn", "8f", 0, 0.0641, 0.6394], ["N", "8e", 0.25, 0.3595, 0.25], ["N", "8f", 0, 0.099, 0.4005]], "relaxed_in": "r²SCAN", "starting_structure": "a guess, made by putting other elements into a structure that a learned potential had relaxed, and scaling its cell"}, "ground_state": {"method": "r²SCAN", "program": "our DFT code", "energy_above_hull_meV_per_atom": 36, "magnetic_order": "antiferromagnetic"}, "notes_on_the_results": {"notes": ["The remaining notes are on the crystal's structure and ground state.", "The crystal's relaxation moved far from the starting structure.", "Calculated moments can open a gap as narrow as this crystal's in one that is really a metal, as r²SCAN's do in TaSe₂, though a real gap may also be wider."]}, "run_times": {"this_property": ["Our DFT code, r²SCAN single point with density of states, 2 runs (16 atoms, 144 k-points, 968-point k-mesh for the density of states, spin-polarised): 2.0 min each on 16 vCPUs (AMD EPYC).", "Of these, the runs added for the analysis of the shells (methods run: r²SCAN) used 32 vCPU-minutes.", "Of these, the runs added for the analysis of the band edges (methods run: r²SCAN) used 32 vCPU-minutes.", "A calculation may also rest on runs that weren't added for it."]}}